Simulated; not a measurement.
{"film": "amorphous In–Ga oxide (In:Ga = 1:5)", "defect": "an oxygen vacancy", "series": "Oxygen vacancies in amorphous In–Ga oxide (In:Ga = 1:5), from site to site", "method": "Plane-wave PAW DFT in our DFT code, at the one k-point (¼, ¼, ¼) and at the film's own fixed lattice. r²SCAN found the structures, with the middle of a smooth cutoff at 330 eV in the searches and then at 540 eV. HSE06, DD-PBE0 and HISS are single points at those structures, at 510 eV. DD-PBE0 has 1/ε∞ = 0.298 of exact exchange, by the film's calculated ε∞, and HISS is a double range-separated hybrid. An even number of electrons was relaxed without spin, and then tested for a lower magnetic state in r²SCAN, but in the hybrids only at saddles with a narrow gap. \"HSE06, relaxed\" is no single point, but has each structure converged again in HSE06. At each charge DFT relaxed starting structures about the site, and for a full shell that stayed there a learned potential proposed more. The lowest form at the site was taken, which needn't be the lowest in the cell. Where hops were searched, it then settled, step by step, into any lower minimum that it reaches with its electrons kept, either over less than 0.2 eV or, if that minimum is no hop away, by a way no higher than its lowest hop. Values are for the settled form unless they say otherwise. A vacancy lies at that O site of the perfect film which is left over when all O are matched to those by the least movement, so it can move while trapped electrons stay on some of the same metals. An ionised one often settles at another site, and its main level then includes that move. Annealing, which wasn't done, would let an ionised one find lower sites and the glass close up further about it, and so raise its levels. A hop moves an O or H by over 1.5 Å to another site, or changes what an H is bonded to. It keeps any trapped electrons at every minimum and saddle on its way, and in r²SCAN has a barrier back of at least 0.15 eV. Its barrier is r²SCAN's highest saddle over the start, with no zero-point energy or correction for images. Where it has several, those within 0.1 eV of that one were tested too, and some lower ones, as where its prefactor is large. Its rate adds the waiting time over any of them that lengthens the wait by a quarter or more in some method. An untested one may still be the slowest. A rate is along that one way, and counts no time in any minimum but the start. A hop's end may fall further. A single hop may be undone, so these aren't the activation energies of diffusion. Climbing-image nudged elastic bands (NEBs) ran towards the likeliest neighbouring minima. A saddle was sought at each hump, and any that converged was relaxed down both sides, until saddles, or NEBs with no hump, joined the two ends, or a few rounds had run. The lowest hops found are given, with each sort of end in turn. Rates are from harmonic transition-state theory with quantum modes and no thermal expansion, times Skodje and Truhlar's tunnelling factor for a parabolic barrier. A prefactor is one saddle's rate divided by exp(−barrier/kT), so it includes the zero-point energy, which the barrier leaves out. Every method's rate has r²SCAN's prefactor, in which any other mode within 15 cm⁻¹ of zero counts as 15. The modes are the whole cell's, at the lower cutoff. Structures and charges are r²SCAN's. In, Ga and Zn count as bonded to O within 2.65, 2.35 and 2.5 Å, and to H within 2.45, 2.2 and 2.25. A bond to O is broken or made if it passes that by 0.15 Å on both sides. Coordinates are in Å from the O, the vacant site, the H or the middle of two H.", "film's_making": "The film is modelled by 8 cubic, periodic and stoichiometric cells of 180 atoms, with no surface and no hydrogen of their own. A learned potential cooled each from a melt, at 10 K/ps from 1,900 to 700 K, at no pressure. r²SCAN relaxed the cells to zero pressure, though a cube keeps a shear stress of about 1 GPa, and aged them: it put a vacancy (neutral, and +2) or a proton at each O, or a hydride beside each metal atom, relaxed, undid that and relaxed again, and kept any form that was over 0.04 eV lower with no O–O or metal–metal bond. A wider search can still find lower ones. A sputtered or ALD film isn't made so, and its structure may differ.", "known_errors": "At 34 sites r²SCAN's search was repeated with twice the effort and another seed. Of their 50 lowest barriers, 37 stayed within 0.05 eV. The rest moved by a median of 24%, and three several-fold, mostly as the defect began in another form. At the full cutoff and with opposite finite differences, 12 hops' r²SCAN prefactors moved by 0.08 of a decade (root mean square; 20%), but the harmonic approximation itself wasn't tested. Converged again in cells eight times as large, in r²SCAN at the lower cutoff, 61 barriers moved by 0.10 eV (root mean square; 12% of their mean), and most where the defect rearranges the film widely. Nine more had saddles whose filled level lay over r²SCAN's conduction edge or within 0.3 eV of it, and at least four of those ionised. Even with their electrons kept at the defect, the nine fell by 25% on average (17% in HSE06 at those structures), and two by over 75%. At the same structures, 31 r²SCAN barriers differed in VASP by 0.05 eV (root mean square; 6%). Against the RPA at the same structures, 36 barriers of defects with H were on average 12% lower in r²SCAN, and 7 to 8% in HSE06 and DD-PBE0, while HISS's scattered by 12%. For 24 of bare vacancies, the root mean square difference was 5% in HSE06 and DD-PBE0, 10% in r²SCAN and 14% in HISS. ", "lab_check": "We found no measured barrier or rate that is known to be this defect's, so these values are unchecked. Models of films' anneals and transistors' drift that were built on like calculations have missed their tests against measurements.", "cell": {"atoms": "In12 Ga60 O108", "side_Å": 12.97, "film's_density_g/cm³": 5.5}, "site": "cell 1, site 116 (Ga4), an O that was chosen at random, apart from its cell's others", "charges": [{"charge": "+2", "start": {"vacant_O_site_in_the_perfect_film": {"its_metals_(and_how_many_O_each_has)": "Ga at 1.89 Å (4 O), Ga at 2.03 Å (5 O), Ga at 2.07 Å (6 O), Ga at 2.10 Å (5 O)", "Bader_charge_e": -1.34, "electron's_potential_energy_over_the_mean_at_O_eV": 0.28}}, "search": "14 relaxations at neighbouring places, 21 NEBs and 27 saddles", "hops": [{"hop": "the vacancy moves", "saddles_on_the_way": 3, "film's_change": {"furthest_move": "O by 2.29 Å", "move_over_0.5_Å": "4 O and 1 Ga", "bonds_broken": "2 Ga–O", "bonds_made": "5 Ga–O"}, "saddle": {"its_unstable_mode_moves_most": "O", "moving_O's_metals": "Ga at 1.78 Å (4 O), Ga at 1.81 Å (5 O)", "atoms_within_3.5_Å_of_the_moving_O_xyz": "O 0.00 0.00 0.00; Ga -0.08 1.18 1.33; Ga -1.07 -1.32 -0.63; O -0.09 -0.71 -2.35; Ga -0.67 0.97 -2.37; O 1.03 2.48 0.58; O -2.21 -1.35 1.08; O 0.88 0.50 2.74; O -1.73 1.67 1.87; Ga 1.85 -1.02 2.29; In 2.80 1.51 -0.12; O 2.44 0.80 -2.07; O 0.01 2.60 -2.03; Ga 1.78 -0.93 -2.69; O 3.08 0.06 1.34; O -0.93 -3.12 -0.86; O -2.66 -1.24 -1.69", "imaginary_wavenumber_cm⁻¹": 155}, "end": {"metals_about_the_emptied_site": "Ga3"}, "end_over_the_start_eV": {"r²SCAN": 0.36, "HSE06": 0.39, "DD-PBE0": 0.41, "HISS": 0.51, "HSE06, relaxed": 0.39}, "barrier_eV": {"r²SCAN": 1.1, "HSE06": 1.14, "DD-PBE0": 1.17, "HISS": 1.26, "HSE06, relaxed": 1.14}, "barrier's_range_across_methods": {"eV": 0.16, "percent_of_their_mean": 14}, "zero-point_change_eV": -0.03, "rates": {"100 °C": {"prefactor_THz": 12.0, "log10_of_the_rate_per_second": {"r²SCAN": -1.7, "HSE06": -2.3, "DD-PBE0": -2.7, "HISS": -3.9, "HSE06, relaxed": -2.3}, "range_in_decades": 2.2}, "250 °C": {"prefactor_THz": 11.0, "log10_of_the_rate_per_second": {"r²SCAN": 2.5, "HSE06": 2.1, "DD-PBE0": 1.8, "HISS": 0.9, "HSE06, relaxed": 2.1}, "range_in_decades": 1.6}, "400 °C": {"prefactor_THz": 11.0, "log10_of_the_rate_per_second": {"r²SCAN": 4.8, "HSE06": 4.5, "DD-PBE0": 4.3, "HISS": 3.6, "HSE06, relaxed": 4.5}, "range_in_decades": 1.2}}}, {"hop": "the vacancy moves", "saddles_on_the_way": 3, "film's_change": {"furthest_move": "O by 1.84 Å", "move_over_0.5_Å": "5 O and 3 Ga", "bonds_broken": "1 In–O and 1 Ga–O", "bonds_made": "5 Ga–O"}, "saddle": {"its_unstable_mode_moves_most": "O", "moving_O's_metals": "Ga at 1.78 Å (4 O), Ga at 1.80 Å (4 O)", "atoms_within_3.5_Å_of_the_moving_O_xyz": "O 0.00 0.00 0.00; Ga 1.66 -0.33 0.57; Ga -1.67 -0.35 0.54; O -2.44 1.27 -0.13; O 0.01 2.74 -0.35; O 2.65 1.03 -0.17; O -0.59 -2.78 0.39; O 2.11 -2.04 0.01; Ga 0.69 -2.67 -1.10; Ga 0.72 -0.28 -3.00; In -0.39 2.67 1.66; Ga 1.75 2.46 -1.03; O -2.19 -0.89 2.23; O -3.03 -1.26 -0.38; O 1.46 1.33 -2.66; O 2.40 -0.71 2.21; Ga -1.72 2.68 -1.03; O 1.61 -1.74 -2.56", "imaginary_wavenumber_cm⁻¹": 114}, "end": {"metals_about_the_emptied_site": "InGa2"}, "end_over_the_start_eV": {"r²SCAN": 0.7, "HSE06": 0.71, "DD-PBE0": 0.73, "HISS": 0.85, "HSE06, relaxed": 0.71}, "barrier_eV": {"r²SCAN": 1.11, "HSE06": 1.11, "DD-PBE0": 1.14, "HISS": 1.24, "HSE06, relaxed": 1.12}, "barrier's_range_across_methods": {"eV": 0.13, "percent_of_their_mean": 12}, "zero-point_change_eV": -0.03, "rates": {"100 °C": {"prefactor_THz": 8.2, "log10_of_the_rate_per_second": {"r²SCAN": -2.0, "HSE06": -2.1, "DD-PBE0": -2.4, "HISS": -3.8, "HSE06, relaxed": -2.2}, "range_in_decades": 1.8}, "250 °C": {"prefactor_THz": 7.2, "log10_of_the_rate_per_second": {"r²SCAN": 2.2, "HSE06": 2.1, "DD-PBE0": 1.9, "HISS": 0.9, "HSE06, relaxed": 2.1}, "range_in_decades": 1.3}, "400 °C": {"prefactor_THz": 6.8, "log10_of_the_rate_per_second": {"r²SCAN": 4.5, "HSE06": 4.5, "DD-PBE0": 4.3, "HISS": 3.5, "HSE06, relaxed": 4.5}, "range_in_decades": 1.0}}}, {"hop": "the vacancy moves", "saddles_on_the_way": 3, "film's_change": {"furthest_move": "O by 2.27 Å", "move_over_0.5_Å": "4 O and 5 Ga", "bonds_broken": "1 In–O and 3 Ga–O", "bonds_made": "8 Ga–O"}, "saddle": {"its_unstable_mode_moves_most": "O", "moving_O's_metals": "Ga at 1.93 Å (4 O), Ga at 1.93 Å (5 O), In at 2.25 Å (5 O)", "atoms_within_3.5_Å_of_the_moving_O_xyz": "O 0.00 0.00 0.00; Ga 1.14 1.22 -0.97; Ga 1.51 -0.82 0.88; In -1.48 -1.27 1.11; O 2.41 -0.03 -0.68; O 0.15 -0.83 2.47; O -0.04 1.79 -2.22; O 1.25 -2.57 0.38; O -2.34 0.50 1.71; Ga -0.13 -1.85 -2.42; Ga -0.98 1.42 2.64; O 2.79 -0.10 2.02", "imaginary_wavenumber_cm⁻¹": 92}, "end": {"metals_about_the_emptied_site": "InGa2"}, "end_over_the_start_eV": {"r²SCAN": 0.47, "HSE06": 0.53, "DD-PBE0": 0.55, "HISS": 0.73, "HSE06, relaxed": 0.52}, "barrier_eV": {"r²SCAN": 1.23, "HSE06": 1.28, "DD-PBE0": 1.32, "HISS": 1.48, "HSE06, relaxed": 1.29}, "barrier's_range_across_methods": {"eV": 0.25, "percent_of_their_mean": 19}, "zero-point_change_eV": -0.05, "rates": {"100 °C": {"prefactor_THz": 44.0, "log10_of_the_rate_per_second": {"r²SCAN": -2.9, "HSE06": -3.7, "DD-PBE0": -4.1, "HISS": -6.3, "HSE06, relaxed": -3.7}, "range_in_decades": 3.4}, "250 °C": {"prefactor_THz": 36.0, "log10_of_the_rate_per_second": {"r²SCAN": 1.8, "HSE06": 1.2, "DD-PBE0": 0.9, "HISS": -0.7, "HSE06, relaxed": 1.2}, "range_in_decades": 2.4}, "400 °C": {"prefactor_THz": 33.0, "log10_of_the_rate_per_second": {"r²SCAN": 4.3, "HSE06": 3.9, "DD-PBE0": 3.7, "HISS": 2.4, "HSE06, relaxed": 3.9}, "range_in_decades": 1.9}}}]}, {"charge": "0", "start": {"vacant_O_site_in_the_perfect_film": {"its_metals_(and_how_many_O_each_has)": "Ga at 1.89 Å (4 O), Ga at 2.03 Å (5 O), Ga at 2.07 Å (6 O), Ga at 2.10 Å (5 O)", "Bader_charge_e": -1.34, "electron's_potential_energy_over_the_mean_at_O_eV": 0.28}, "trapped_electrons": {"of_the_highest_filled_level": "Ga with 3 O has 20% (and gains 0.72 e), Ga with 3 O has 18% (and gains 0.55 e)", "closest_of_those_metals": "Ga–Ga at 2.56 Å, against 3.76 in the perfect film"}}, "search": "15 relaxations at neighbouring places, 14 NEBs and 15 saddles", "ionising": "It can give electrons to the conduction band. In r²SCAN the lowest such way found has its top 0.48 eV over the start. That is only an upper bound, and has no rate, since the band lies well over its true edge at this k-point.", "hops": "None with a converged saddle and its electrons trapped all the way was found within about 3.5 eV, which doesn't show that there is none."}], "note_on_the_runs": "A run of rough relaxations has up to four, with the time of all and the steps of the longest.", "run_times": ["rough r²SCAN relaxations of a search, in our DFT code, 8 runs (179 atoms): 207 to 1,161 s each on 4 vCPUs (AMD EPYC, Intel Xeon).", "rough r²SCAN bands, with their saddles and descents, in our DFT code, 27 runs (179 atoms): 296 to 2,625 s each on 8 vCPUs (AMD EPYC, Intel Xeon).", "rough r²SCAN bands, with their saddles and descents, in our DFT code, 8 runs (179 atoms): 585 to 2,032 s each on 4 vCPUs (AMD EPYC, Intel Xeon).", "r²SCAN saddle search and single point, in our DFT code, 4 runs (179 atoms): 532 to 661 s each on 8 vCPUs (Intel Xeon).", "single points in HSE06, DD-PBE0, HISS, with the search for lower states, in our DFT code, 6 runs (179 atoms): 39 to 50 s each on one H100.", "HSE06 saddle search and single point, in our DFT code, 3 runs (179 atoms): 30 to 33 s each on one H100.", "r²SCAN relaxation and single point, in our DFT code, 3 runs (179 atoms): 167 to 498 s each on 8 vCPUs (AMD EPYC, Intel Xeon).", "HSE06 relaxation and single point, in our DFT code, 3 runs (179 atoms): 27 to 34 s each on one H100.", "the whole cell's rough r²SCAN force constants, by finite differences, in our DFT code, 4 runs (179 atoms): 192 to 231 s each on one H100."]}